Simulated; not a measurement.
{"material": "P6₃cm GdInO₃(10-10) on Fddd BaAu₂P₄(011)", "family": "junctions of semiconductors and insulators", "design": {"substrate": "BaAu2P4", "film": "GdInO3", "fit": 1}, "method": "One abrupt interface between two stoichiometric slabs in vacuum, at 0 K, with the film strained to the substrate. Indices are on the axes of each space group's standard setting. Each crystal was relaxed beforehand in r²SCAN+rVV10 in VASP. The learned potential PET-MAD ranked its faces and endings, and with D3 chose the arrangement, and but for magnetic metals and some other magnets set the film's thinning and inner displacements and each slab's far face, which DFT holds as they are. r²SCAN+rVV10 in our DFT code (PAW, 480 eV, dipole correction) relaxed up to 6 Å on each side of the interface, and the same atoms of each slab alone, for up to three pairs of endings. The values are those of the pair with the highest work of separation less the cost of its two cuts, which is the potential's less what the bare slabs gain in DFT. Band edges are those of the unstrained bulk crystals in HSE06, plus any spin–orbit shift from r²SCAN in VASP, lined up by the atoms' potentials in each slab's middle, and followed to the interface along any field there.", "check_against_measurements": {"summary": "The valence offsets were compared with published measurements on 103 pairs, whatever face was measured, and the conduction offsets on 40, many of them derived from measured gaps. They were 0.91 and 0.93 eV off (root mean square). Half of the valence offsets were within 0.38 eV, but 19 missed by over 1 eV, and the worst by 3.9 eV. Sorted afterwards, those with a face that is said to be made neutral by a partly filled plane, or with a warning of a field, did no better than predicting no change, and those with a gap of over 6 eV were about 1.2 eV off. The work and the dipole are unchecked. About a fifth of the library was added after this comparison: most of its magnets, ordered alloys and semimetals, every crystal of over 24 atoms, and those with Pr, Nd or a noble gas.", "properties": {"valence offset": {"bar": "missed, with a mean error in a change of 0.92 eV, against a bar of 0.35 and 1.76 for predicting no change", "least_change_taken_as_resolved": "0.95 eV"}, "conduction offset": {"bar": "missed, with a mean error in a change of 0.70 eV, against a bar of 0.35 and 1.42 for predicting no change", "least_change_taken_as_resolved": "0.95 eV"}}}, "known_limit": "Where our DFT code holds a lanthanide's 4f shell in the core, it uses pslibrary's PAW files with an added f projector. That projector was set by agreement with VASP, so a repeat in VASP isn't wholly independent. Our DFT code often warns that a k-mesh, which is shifted off Γ, lacks the crystal's symmetry. For 107 bulk crystals with that warning, the HSE06 gaps were within 0.1 eV of VASP's. Its effect on the slabs is untested.", "warnings": ["The 4f electrons of Gd are held in the core, as for a trivalent atom, by pslibrary's PAW files with an added f projector that was set by agreement with VASP.", "Only those faces of GdInO₃ that have small cells were tried, so it may have one of lower energy.", "Nothing tests how far the two crystals would react in time, or whether this interface could be grown. Other faces, endings or oxygen contents can give very different values."], "caution": "Some of these results are doubtful; see the notes after them.", "substrate": {"formula": "BaAu2P4", "space_group": "Fddd", "lattice_lengths_A": [6.518, 8.895, 21.862], "face": "(011)", "cells_in_the_ending": 1, "outer_planes_before_relaxing": "Au₂P₂, P₂ at 1.3 Å, Ba₂ at 1.6 Å, P₂ at 1.9 Å", "on_the_relaxed_bare_face": "each element's outermost atom lies at a depth of 0.0 Å for P, 0.3 Å for Au and 1.6 Å for Ba", "hse06_gap_eV": 0.77, "r2scan_rvv10_gap_without_spin_orbit_coupling_eV": 0.48, "spin_orbit_coupling_included": true, "bare_ionisation_energy_eV": 5.07, "bare_electron_affinity_eV": 4.3}, "film": {"formula": "GdInO3", "space_group": "P6_3cm", "lattice_lengths_A": [6.323, 6.323, 12.297], "face": "(10-10)", "cells_in_the_ending": 1, "outer_planes_before_relaxing": "Gd₂In₂O₄, O₂ at 0.3 Å, Gd₂In₂O₄ at 1.9 Å, O₂ at 2.1 Å", "on_the_relaxed_bare_face": "each element's outermost atom lies at a depth of 0.0 Å for O, 0.3 Å for In and 0.3 Å for Gd", "note": "The lattice lengths are the unstrained crystal's, and the bare levels the strained film's.", "hse06_gap_eV": 3.54, "r2scan_rvv10_gap_without_spin_orbit_coupling_eV": 2.57, "spin_orbit_coupling_included": true, "bare_ionisation_energy_eV": 6.44, "bare_electron_affinity_eV": 2.9}, "fit": "1 cell of GdInO₃(10-10) on 1 of BaAu₂P₄(011), with [1-210] along [100], in 76.9 Å² and 204 atoms; the film is strained by +3.1% and −4.0% in the plane and +0.9% along its normal", "values": {"valence_offset_eV": -2.73, "conduction_offset_eV": 0.04, "work_of_separation_J_per_m2": 1.22, "shortest_distance_across_A": 1.63, "interface_dipole_eV": -1.36, "alignment": "between types I and II, as the two conduction edges are nearly level"}, "standard_errors": {"work_of_separation_J_per_m2": 0.03, "valence_offset_eV": 0.14, "conduction_offset_eV": 0.14, "interface_dipole_eV": 0.13, "shortest_distance_across_A": 0.01}, "definitions": {"valence_offset_eV": "The film's valence edge less the substrate's.", "conduction_offset_eV": "The film's conduction edge less the substrate's.", "work_of_separation_J_per_m2": "The energy to part the interface into two relaxed slabs, with the film still strained.", "shortest_distance_across_A": "The shortest distance between an atom of the substrate and one of the film.", "interface_dipole_eV": "How far joining raises the film's levels against the substrate's, from where a common vacuum level puts them.", "standard_errors": "Rough allowances for tied endings, a field in a slab, charge in r²SCAN's bands or a semimetal's gap on the k-mesh. They aren't statistical, and leave out the method's own error."}, "search": ["the learned potential PET-MAD, with D3's dispersion, relaxed 48 placings of 3 pairs of endings, and has a work of separation of 1.16 J/m² for this one", "BaAu₂P₄ ends, before relaxing and in one cell of its face, in Au₂P₂, P₂ at 1.3 Å, Ba₂ at 1.6 Å, P₂ at 1.9 Å", "GdInO₃ ends, before relaxing and in one cell of its face, in Gd₂In₂O₄, O₂ at 0.3 Å, Gd₂In₂O₄ at 1.9 Å, O₂ at 2.1 Å", "the potential has no spin, and was given Y in place of Gd"], "other_endings": ["in the same DFT with GdInO₃ ending in Gd₂In₂O₄, O₂ at 0.3 Å, Gd₂In₂O₆ at 2.0 Å, which ranks 0.02 J/m² behind: valence offset −3.01 eV, conduction offset −0.23 eV, dipole −1.62 eV and work of separation 1.18 J/m², with a bare ionisation energy of 6.46 eV for GdInO₃ and O–P nearest across (its joined cell's furthest atom, of Ba, moved 1.14 Å; less sure, for charge in r²SCAN's own bands and states deep in a bare slab's gap)", "in the same DFT with GdInO₃ ending in Gd₂In₂O₆, Gd₂In₂O₄ at 1.8 Å, O₂ at 2.0 Å, which ranks 0.06 J/m² behind: valence offset −2.89 eV, conduction offset −0.11 eV, dipole −1.53 eV and work of separation 1.16 J/m², with a bare ionisation energy of 6.43 eV for GdInO₃ and O–P nearest across (its joined cell's furthest atom, of Ba, moved 1.16 Å; less sure, for charge in r²SCAN's own bands and states deep in a bare slab's gap)", "another pair of endings ties with the first, in this ranking or in the potential's alone, so its values could have come first"], "bonding": "shortest distance across 1.63 Å (O–P, the film's atom first); contacts within 1.17 times their covalent radii and 0.7 Å of both atoms' shortest: O–P 1.3 per nm² at 1.63 Å, O–Ba 2.6 per nm² at 2.63–2.76 Å, In–Au 2.6 per nm² at 2.68–2.78 Å, In–P 1.3 per nm² at 2.69 Å, Gd–P 3.9 per nm² at 3.10–3.41 Å, Gd–Au 1.3 per nm² at 3.46 Å", "structure": {"cell_A": [[6.518, 0.0, 0.0], [0.0, 11.801, 0.0], [0.0, 0.0, 60.48]], "symbols": "P P Au Au P P Ba Ba P P Au Au P P P P Au Au P P Ba Ba P P Au Au P P P P Au Au P P Ba Ba P P Au Au P P P P Au Au P P Ba Ba P P Au Au P P P P Au Au P P Ba Ba P P Au Au P P P P Au Au P P Ba Ba P P Au Au P P Gd Gd In In O O O O O O O O Gd Gd O O In In O O O O In In Gd Gd O O O O Gd Gd In In O O O O O O O O Gd Gd O O In In O O O O In In Gd Gd O O O O Gd Gd In In O O O O O O O O Gd Gd O O In In O O O O In In Gd Gd O O O O Gd Gd In In O O O O O O O O Gd Gd O O In In O O O O In In Gd Gd O O O O", "substrate_atoms": 84, "positions_from_the_learned_potential_A": [[2.77, 2.23, 7.44], [5.36, 8.13, 7.46], [3.52, 6.73, 7.74], [4.62, 0.84, 7.74], [0.16, 11.74, 8.54], [1.46, 5.84, 8.55], [5.12, 4.1, 8.97], [3.01, 10.01, 8.96], [1.22, 1.88, 8.92], [0.42, 7.78, 8.92], [5.0, 7.4, 10.25], [3.14, 1.5, 10.26], [6.05, 11.2, 10.57], [2.1, 5.3, 10.58], [5.17, 1.25, 11.44], [2.98, 7.15, 11.44], [0.03, 5.11, 11.74], [1.6, 11.01, 11.74], [3.66, 10.35, 12.78], [4.49, 4.45, 12.78], [1.63, 2.48, 13.08], [0.0, 8.38, 13.08], [4.49, 0.51, 13.38], [3.66, 6.41, 13.38], [1.63, 5.79, 14.43], [0.0, 11.69, 14.43], [2.86, 9.58, 14.67], [5.28, 3.68, 14.67], [2.03, 11.4, 15.61], [6.12, 5.5, 15.61], [3.26, 3.39, 15.85], [4.89, 9.29, 15.85], [0.4, 8.67, 16.9], [1.23, 2.77, 16.9], [4.89, 0.8, 17.2], [3.26, 6.7, 17.2], [1.23, 10.63, 17.5], [0.4, 4.73, 17.5], [4.89, 4.11, 18.55], [3.26, 10.01, 18.55], [6.12, 7.9, 18.79], [2.03, 2.0, 18.79], [5.28, 9.73, 19.73], [2.86, 3.83, 19.73], [6.52, 1.72, 19.97], [1.63, 7.62, 19.97], [3.66, 7.0, 21.02], [4.49, 1.1, 21.02], [1.63, 10.93, 21.32], [0.0, 5.03, 21.32], [4.49, 8.96, 21.62], [3.66, 3.06, 21.62], [1.63, 2.44, 22.67], [0.0, 8.34, 22.67], [2.86, 6.23, 22.91], [5.28, 0.33, 22.91], [2.03, 8.05, 23.85], [6.12, 2.15, 23.85], [3.26, 0.04, 24.09], [4.89, 5.94, 24.09], [0.4, 5.32, 25.14], [1.23, 11.22, 25.14], [4.89, 9.25, 25.44], [3.26, 3.35, 25.44], [1.23, 7.28, 25.74], [0.4, 1.38, 25.74], [4.92, 0.75, 26.91], [3.27, 6.65, 26.79], [6.2, 4.54, 27.03], [1.93, 10.45, 27.08], [5.36, 6.4, 27.88], [2.85, 0.44, 28.04], [6.4, 10.23, 28.25], [1.76, 4.27, 28.17], [3.56, 3.74, 29.62], [4.5, 9.66, 29.54], [2.07, 7.46, 29.91], [0.14, 1.72, 29.79], [4.7, 5.65, 29.82], [3.31, 11.47, 30.06], [1.16, 10.45, 30.77], [0.29, 4.96, 30.59], [2.43, 4.36, 31.44], [5.69, 9.22, 31.38], [1.27, 6.33, 52.77], [1.34, 0.43, 52.77], [5.92, 9.57, 52.86], [3.21, 3.67, 52.85], [1.48, 10.0, 52.97], [1.14, 4.1, 52.97], [5.98, 7.57, 53.04], [3.16, 1.67, 53.04], [5.64, 11.56, 52.94], [3.49, 5.65, 52.94], [2.32, 7.51, 51.29], [0.29, 1.61, 51.28], [4.55, 6.8, 51.26], [4.58, 0.9, 51.26], [4.57, 9.23, 51.18], [4.56, 3.33, 51.17], [2.47, 9.58, 51.18], [0.15, 3.67, 51.18], [2.52, 11.64, 50.98], [0.09, 5.74, 50.98], [3.39, 5.72, 49.52], [5.74, 11.62, 49.52], [3.46, 3.68, 49.34], [5.66, 9.58, 49.34], [1.31, 0.93, 49.31], [1.3, 6.83, 49.31], [1.31, 3.38, 49.36], [1.3, 9.28, 49.37], [3.56, 1.64, 49.2], [5.57, 7.54, 49.2], [4.56, 6.43, 47.54], [4.57, 0.53, 47.53], [2.39, 9.59, 47.54], [0.22, 3.69, 47.53], [4.54, 9.96, 47.53], [4.58, 4.06, 47.54], [2.57, 7.53, 47.54], [0.04, 1.63, 47.53], [2.21, 11.63, 47.54], [0.41, 5.73, 47.54], [5.57, 7.53, 45.84], [3.56, 1.63, 45.84], [1.3, 6.82, 45.69], [1.31, 0.92, 45.69], [1.29, 9.27, 45.69], [1.33, 3.37, 45.69], [5.65, 9.59, 45.69], [3.48, 3.68, 45.69], [5.75, 11.63, 45.53], [3.38, 5.73, 45.53], [0.12, 5.73, 44.01], [2.49, 11.63, 44.01], [0.22, 3.68, 43.85], [2.39, 9.59, 43.85], [4.57, 0.92, 43.85], [4.56, 6.82, 43.85], [4.59, 3.37, 43.85], [4.54, 9.27, 43.85], [0.3, 1.63, 43.7], [2.31, 7.53, 43.7], [1.3, 6.43, 42.01], [1.31, 0.53, 42.01], [5.65, 9.59, 42.01], [3.48, 3.69, 42.01], [1.28, 9.96, 42.01], [1.33, 4.06, 42.01], [5.83, 7.53, 42.01], [3.3, 1.63, 42.01], [5.46, 11.63, 42.01], [3.67, 5.73, 42.01], [2.31, 7.53, 40.31], [0.3, 1.63, 40.31], [4.56, 6.82, 40.16], [4.57, 0.92, 40.16], [4.55, 9.27, 40.17], [4.59, 3.37, 40.16], [2.39, 9.59, 40.16], [0.22, 3.68, 40.16], [2.49, 11.63, 40.0], [0.12, 5.73, 40.0], [3.38, 5.73, 38.48], [5.75, 11.63, 38.48], [3.48, 3.68, 38.32], [5.65, 9.59, 38.32], [1.31, 0.92, 38.32], [1.3, 6.82, 38.32], [1.33, 3.37, 38.32], [1.29, 9.27, 38.32], [3.56, 1.63, 38.17], [5.57, 7.53, 38.17], [4.55, 6.43, 36.52], [4.6, 0.49, 36.59], [2.4, 9.56, 36.51], [0.21, 3.69, 36.5], [4.55, 9.91, 36.47], [4.6, 4.07, 36.52], [2.57, 7.52, 36.49], [0.04, 1.64, 36.54], [2.19, 11.58, 36.53], [0.39, 5.75, 36.44], [5.39, 7.59, 34.63], [3.59, 1.59, 34.95], [1.3, 6.77, 34.64], [1.37, 0.85, 34.74], [1.29, 9.17, 34.65], [1.37, 3.21, 34.74], [5.71, 9.6, 34.67], [3.5, 3.62, 34.7], [5.84, 11.65, 34.63], [3.31, 5.68, 34.57], [0.05, 5.55, 33.32], [2.74, 11.52, 33.4], [0.31, 3.5, 32.92], [2.55, 9.62, 32.92], [4.63, 0.89, 33.11], [4.56, 6.36, 32.93], [4.75, 3.21, 33.1], [4.9, 9.95, 32.61], [0.18, 1.44, 32.34], [2.73, 7.66, 32.52]], "relaxed_positions_A": [[2.77, 2.23, 7.44], [5.36, 8.13, 7.46], [3.52, 6.73, 7.74], [4.62, 0.84, 7.74], [0.16, 11.74, 8.54], [1.46, 5.84, 8.55], [5.12, 4.1, 8.97], [3.01, 10.01, 8.96], [1.22, 1.88, 8.92], [0.42, 7.78, 8.92], [5.0, 7.4, 10.25], [3.14, 1.5, 10.26], [6.05, 11.2, 10.57], [2.1, 5.3, 10.58], [5.17, 1.25, 11.44], [2.98, 7.15, 11.44], [0.03, 5.11, 11.74], [1.6, 11.01, 11.74], [3.66, 10.35, 12.78], [4.49, 4.45, 12.78], [1.63, 2.48, 13.08], [0.0, 8.38, 13.08], [4.49, 0.51, 13.38], [3.66, 6.41, 13.38], [1.63, 5.79, 14.43], [0.0, 11.69, 14.43], [2.86, 9.58, 14.67], [5.28, 3.68, 14.67], [2.03, 11.4, 15.61], [6.12, 5.5, 15.61], [3.26, 3.39, 15.85], [4.89, 9.29, 15.85], [0.4, 8.67, 16.9], [1.23, 2.77, 16.9], [4.89, 0.8, 17.2], [3.26, 6.7, 17.2], [1.23, 10.63, 17.5], [0.4, 4.73, 17.5], [4.89, 4.11, 18.55], [3.26, 10.01, 18.55], [6.12, 7.9, 18.79], [2.03, 2.0, 18.79], [5.28, 9.73, 19.73], [2.86, 3.83, 19.73], [6.52, 1.72, 19.97], [1.63, 7.62, 19.97], [3.66, 7.0, 21.02], [4.49, 1.1, 21.02], [1.63, 10.93, 21.32], [0.0, 5.03, 21.32], [4.49, 8.96, 21.62], [3.66, 3.06, 21.62], [1.63, 2.44, 22.67], [0.0, 8.34, 22.67], [2.86, 6.23, 22.91], [5.28, 0.33, 22.91], [2.03, 8.05, 23.85], [6.12, 2.15, 23.85], [3.26, 0.04, 24.09], [4.89, 5.94, 24.09], [0.4, 5.32, 25.14], [1.23, 11.22, 25.14], [4.89, 9.25, 25.44], [3.26, 3.35, 25.44], [1.23, 7.28, 25.74], [0.4, 1.38, 25.74], [4.91, 0.77, 26.89], [3.28, 6.66, 26.78], [6.2, 4.57, 27.05], [1.97, 10.48, 27.09], [5.36, 6.45, 27.9], [2.84, 0.51, 28.06], [6.43, 10.24, 28.25], [1.76, 4.3, 28.18], [3.58, 3.73, 29.6], [4.51, 9.67, 29.53], [2.0, 7.54, 29.82], [0.13, 1.75, 29.73], [4.65, 5.69, 29.81], [3.37, 11.54, 30.06], [1.18, 10.53, 30.78], [0.25, 5.01, 30.55], [2.39, 4.37, 31.39], [5.73, 9.23, 31.36], [1.25, 6.35, 52.8], [1.32, 0.45, 52.8], [5.9, 9.59, 52.88], [3.19, 3.69, 52.88], [1.45, 10.02, 52.99], [1.12, 4.11, 52.99], [5.96, 7.59, 53.07], [3.13, 1.69, 53.07], [5.62, 11.57, 52.96], [3.47, 5.67, 52.96], [2.3, 7.53, 51.31], [0.27, 1.63, 51.31], [4.53, 6.82, 51.29], [4.56, 0.92, 51.29], [4.55, 9.25, 51.2], [4.54, 3.35, 51.2], [2.44, 9.59, 51.21], [0.12, 3.69, 51.21], [2.5, 11.66, 51.0], [0.07, 5.76, 51.0], [3.37, 5.74, 49.55], [5.72, 11.64, 49.54], [3.44, 3.7, 49.37], [5.64, 9.6, 49.37], [1.29, 0.95, 49.34], [1.28, 6.85, 49.34], [1.29, 3.4, 49.39], [1.28, 9.3, 49.39], [3.53, 1.66, 49.23], [5.55, 7.56, 49.23], [4.54, 6.45, 47.56], [4.55, 0.55, 47.56], [2.37, 9.6, 47.56], [0.2, 3.71, 47.56], [4.52, 9.98, 47.56], [4.56, 4.08, 47.56], [2.55, 7.55, 47.56], [0.02, 1.65, 47.56], [2.18, 11.65, 47.56], [0.39, 5.75, 47.56], [5.55, 7.55, 45.87], [3.54, 1.65, 45.87], [1.28, 6.83, 45.72], [1.29, 0.93, 45.72], [1.27, 9.29, 45.72], [1.31, 3.39, 45.72], [5.63, 9.6, 45.72], [3.46, 3.7, 45.72], [5.73, 11.65, 45.56], [3.36, 5.75, 45.56], [0.1, 5.75, 44.04], [2.47, 11.65, 44.04], [0.2, 3.7, 43.88], [2.37, 9.6, 43.88], [4.55, 0.93, 43.88], [4.54, 6.83, 43.88], [4.56, 3.39, 43.87], [4.52, 9.29, 43.88], [0.28, 1.65, 43.73], [2.29, 7.55, 43.73], [1.28, 6.45, 42.03], [1.29, 0.55, 42.03], [5.63, 9.6, 42.03], [3.46, 3.71, 42.03], [1.26, 9.98, 42.03], [1.3, 4.08, 42.03], [5.81, 7.55, 42.03], [3.28, 1.65, 42.03], [5.44, 11.65, 42.03], [3.65, 5.75, 42.03], [2.29, 7.55, 40.34], [0.28, 1.65, 40.34], [4.54, 6.83, 40.19], [4.55, 0.93, 40.19], [4.52, 9.29, 40.19], [4.56, 3.39, 40.19], [2.37, 9.6, 40.19], [0.2, 3.7, 40.19], [2.47, 11.65, 40.03], [0.1, 5.75, 40.03], [3.36, 5.75, 38.51], [5.73, 11.65, 38.51], [3.46, 3.7, 38.35], [5.63, 9.6, 38.35], [1.29, 0.93, 38.35], [1.28, 6.83, 38.35], [1.3, 3.39, 38.35], [1.26, 9.29, 38.35], [3.54, 1.65, 38.2], [5.55, 7.55, 38.2], [4.54, 6.45, 36.49], [4.56, 0.5, 36.56], [2.38, 9.58, 36.5], [0.19, 3.71, 36.49], [4.54, 9.9, 36.49], [4.57, 4.08, 36.53], [2.55, 7.54, 36.51], [0.01, 1.66, 36.54], [2.17, 11.59, 36.54], [0.37, 5.77, 36.46], [5.36, 7.6, 34.59], [3.57, 1.61, 34.9], [1.28, 6.8, 34.6], [1.33, 0.87, 34.69], [1.25, 9.19, 34.66], [1.35, 3.23, 34.74], [5.67, 9.61, 34.65], [3.49, 3.64, 34.68], [5.79, 11.65, 34.61], [3.29, 5.68, 34.55], [0.03, 5.53, 33.34], [2.76, 11.47, 33.45], [0.33, 3.5, 32.88], [2.51, 9.6, 32.91], [4.61, 0.89, 33.02], [4.54, 6.31, 32.84], [4.76, 3.24, 33.07], [4.91, 9.97, 32.57], [0.23, 1.42, 32.34], [2.67, 7.65, 32.49]], "largest_force_eV_per_A": 0.012}, "notes_on_the_results": {"warnings": ["Alone, the slab of BaAu₂P₄ has states deep in its gap, as a face that isn't fully reconstructed does. Its bare levels, the dipole and the work may therefore be far from a real surface's, and so may the line-up where the crystals hardly bond.", "The joined cell has rearranged, moving an atom of P in BaAu₂P₄ by 1.6 Å, and another search could end elsewhere."]}, "run_times": ["structure search with the learned potential PET-MAD and D3 (204 atoms): 785 s on 16 vCPUs (AMD EPYC).", "r²SCAN+rVV10 potentials and edges of a bulk crystal in our DFT code (14 atoms): 11 s on 16 vCPUs (AMD EPYC).", "HSE06 band edges of a bulk crystal in our DFT code (14 atoms): 13 s on 16 vCPUs (AMD EPYC).", "r²SCAN+rVV10 potentials and edges of a bulk crystal in our DFT code (30 atoms): 11 s on 16 vCPUs (AMD EPYC).", "HSE06 band edges of a bulk crystal in our DFT code (30 atoms): 59 s on 60 vCPUs (AMD EPYC).", "r²SCAN+rVV10 relaxation of a slab in our DFT code, 10 runs (120 to 204 atoms): 935 to 23,390 s each on 16 vCPUs (Intel Xeon).", "r²SCAN+rVV10 single point of a slab in our DFT code, 6 runs (120 to 204 atoms): 342 to 8,222 s each on 16 vCPUs (Intel Xeon).", "r²SCAN+rVV10 relaxation of a slab in our DFT code (84 atoms): 254 s on 16 vCPUs (Intel Xeon).", "r²SCAN+rVV10 single point of a slab in our DFT code (84 atoms): 99 s on 16 vCPUs (Intel Xeon)."]}